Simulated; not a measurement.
{"property": "nucleation of a metal on a surface: a small cluster, flat against heaped", "metal": "Ru", "atoms": 5, "substrate": "bare monoclinic HfO₂(-111)", "series": ["Ru clusters on bare monoclinic HfO₂(-111), by the number of atoms", "Clusters of 5 atoms on bare monoclinic HfO₂(-111), by the metal", "Clusters of 5 Ru atoms, by the substrate"], "slab": "The slab was cut from the bulk crystal, with 3 trilayers, of which the lowest is held. Its back is bare and relaxed. Its cell has 108 atoms.", "method": "Plane-wave PAW DFT, with a dipole correction, a 2×2 k-mesh and 0.03 eV of Gaussian smearing, from which the energies are extrapolated to none. r²SCAN+rVV10 (cutoff 570 eV) chose the structures. PBEsol (510 eV) and rev-vdW-DF2 (510 eV) relaxed those again wherever they give a value, with no wider search. All are on r²SCAN+rVV10's lattice. In the DFT code each final energy had a search for lower electronic states with collinear spins, which doesn't try every magnetic order. There is no spin–orbit, zero-point or thermal term, and no vibrations were calculated. The free atom is in each method's lowest state, which needn't be the real atom's.", "search": "The learned potentials PET-MAD-S v1.6.0 and PET-OMat-S v1.0.0 (with D3) and a third one relaxed 510 random, grown and altered starts, and any that split or came within 4.3 Å of its periodic image was dropped. r²SCAN+rVV10 at 450 eV on a 1×1 k-mesh shifted off Γ began to relax 23 of their low structures, and went on with 8, of which 4 had the full settings. A potential also chose some of the relaxations' steps, but every structure here ends on DFT's own forces (at most 0.06 eV/Å, or 0.08 in the other relaxed methods).", "definitions": "A cluster is heaped if an atom sits on top of others, or stands over 1.2 Å above one and clearly further from the slab, so an upright one counts. Any other is called flat, and can be tilted, puckered or even three-dimensional. Either may be a saddle. One under which a bond of the slab has parted counts apart, as reacted. Reactions, alloying and defects weren't searched for. But for their difference, the energies are of the lower of flat and heaped, and a positive binding is a gain.", "known_errors": "This method missed our own marks against measurements. In r²SCAN+rVV10, dimers' binding on metals had a median error of 47% (0.09 eV; always guessing the measured median gives 34%), too strong in 6 of 14, with the right sign in 10 of 11 changes over 0.1 eV. Lone atoms' binding, nearly all on metals, had a median error of 26% (0.53 eV; always guessing the measured median gives 15%), too strong in 21 of 26, with the right sign in 48 of 62 changes over 0.1 eV. Whether the flat cluster of six is the lower gave the observed wetting in 50 of 59 pairs, and wrongly said 'wets' in 9 and 'does not wet' in 0, while guessing that metals alone are wetted gets 50. No nitride, silica or passivated face was among these. A search of twice the effort from another seed, on 25 random pairs of this sort, ended over 0.1 eV lower for 8 of 129 structures and as much higher for 1 (by at most 1.2 eV, or 11% of that one's binding against free atoms). It found 6 forms that the first hadn't, and missed 3. With a denser mesh (and a metal one layer thicker) or a wider sheet, the binding per atom of 12 clusters of four against free atoms moved by at most 0.09 eV (2%). Heaped less flat moved by at most 0.11 eV (10% of its mean size), but for one case whose new search missed the lowest heap, by 2.0 eV.", "doubts": ["Some of these results are doubtful; see the notes after them."], "energies_eV": {"heaped less flat, for the whole cluster (positive if flat is lower)": {"r²SCAN+rVV10": -1.23, "PBEsol": -1.25, "rev-vdW-DF2": -1.15}, "binding per atom, against lone adatoms": {"r²SCAN+rVV10": 1.74, "PBEsol": 1.8, "rev-vdW-DF2": 1.76}, "binding of the last atom, against a lone adatom": {"r²SCAN+rVV10": 2.66, "PBEsol": 3.09, "rev-vdW-DF2": 2.9}, "energy per atom over the bulk metal": {"r²SCAN+rVV10": 2.43, "PBEsol": 2.58, "rev-vdW-DF2": 2.45}, "binding per atom, against free atoms": {"r²SCAN+rVV10": 4.24, "PBEsol": 5.19, "rev-vdW-DF2": 4.71}, "binding against two clusters, of 3 and 2 atoms": {"r²SCAN+rVV10": 3.21, "PBEsol": 3.73, "rev-vdW-DF2": 3.65}}, "agreement_on_the_sign": {"heaped less flat, for the whole cluster (positive if flat is lower)": "all 3 methods agree", "binding per atom, against lone adatoms": "all 3 methods agree"}, "structures_in_r²SCAN+rVV10": {"surface_cell_ang": [[11.87, 0.0], [-4.94, 11.03]], "flat": {"shape": "planar", "raised_atoms": 0, "distances_between_neighbours_ang": [2.23, 2.27, 2.28, 2.34, 2.38, 2.56], "each_atom's_nearest_in_the_slab_ang": ["O 2.07", "O 2.02", "Hf 2.99, Hf 3.04, O 3.17, O 3.21", "O 2.06", "O 2.00"], "heights_over_the_clean_slab's_highest_atom_but_H_ang": [1.34, 1.54, 1.3, 1.07, 1.11], "largest_move_of_a_slab_atom_but_H_ang": 0.66, "bader_charge_e": 0.21, "atoms'_Hirshfeld_moments_muB": [1.4, 1.5, -0.3, -0.9, -0.1], "moment_of_the_cell_muB": 2.0, "highest_filled_and_lowest_empty_level_on_the_mesh_from_the_vacuum_eV": [-4.79, -3.92], "binding_within_the_cluster_lifted_off_and_frozen_eV": 12.99, "binding_of_that_frozen_cluster_to_the_slab_eV": 6.96, "distance_to_its_periodic_image_ang": 8.3, "atoms_from_its_middle_ang": ["Ru 1.49 1.52 0.07", "Ru -0.74 1.89 0.27", "Ru -1.33 -0.25 0.03", "Ru 1.16 -0.78 -0.20", "Ru -0.58 -2.39 -0.17"], "nearest_slab_atoms_ang": ["O -1.42 -3.85 -1.24", "O -0.97 3.23 -1.22", "O 2.31 -1.46 -1.77", "O 2.09 2.61 -1.58", "Hf -0.01 -0.91 -2.57", "Hf 3.29 0.52 -2.13", "Hf -3.00 0.31 -2.45", "O -1.93 -1.54 -2.84", "O -1.07 0.94 -2.89", "Hf 0.25 2.47 -2.78", "O 0.60 -2.89 -3.21", "Hf -3.08 -3.08 -2.24"]}, "heaped": {"shape": "three-dimensional", "raised_atoms": 1, "distances_between_neighbours_ang": [2.26, 2.36, 2.36, 2.46, 2.46, 2.48, 2.48, 2.76], "each_atom's_nearest_in_the_slab_ang": ["O 2.17, O 2.31", "O 2.22", "O 2.17", "O 2.01", "O 4.16"], "heights_over_the_clean_slab's_highest_atom_but_H_ang": [0.69, 1.22, 1.1, 1.21, 2.79], "largest_move_of_a_slab_atom_but_H_ang": 0.66, "bader_charge_e": 0.29, "atoms'_Hirshfeld_moments_muB": [0.0, 0.5, 0.9, 1.2, 1.3], "moment_of_the_cell_muB": 4.0, "highest_filled_and_lowest_empty_level_on_the_mesh_from_the_vacuum_eV": [-4.08, -3.47], "binding_within_the_cluster_lifted_off_and_frozen_eV": 13.99, "binding_of_that_frozen_cluster_to_the_slab_eV": 7.19, "distance_to_its_periodic_image_ang": 8.5, "atoms_from_its_middle_ang": ["Ru -0.05 1.58 -0.71", "Ru -1.69 -0.21 -0.19", "Ru 1.70 -0.14 -0.30", "Ru -0.02 -1.74 -0.19", "Ru 0.05 0.52 1.39"], "nearest_slab_atoms_ang": ["O -0.47 -3.32 -1.35", "O 0.00 3.65 -1.36", "O 3.09 -0.78 -1.85", "O -3.26 -0.63 -1.70", "O -0.17 1.56 -3.02", "Hf 0.93 -0.30 -2.77", "Hf -2.11 0.96 -2.63", "O -1.02 -0.93 -2.97", "Hf 1.24 3.09 -2.92", "Hf -2.14 -2.49 -2.33", "O -2.68 3.02 -1.99", "Hf 4.14 1.17 -2.27"]}}, "lone_adatom": {"binding_against_the_free_atom_eV": {"r²SCAN+rVV10": 2.49, "PBEsol": 3.39, "rev-vdW-DF2": 2.95}, "in_r²SCAN+rVV10": {"each_atom's_nearest_in_the_slab_ang": ["O 2.03, O 2.08"], "heights_over_the_clean_slab's_highest_atom_but_H_ang": [0.27], "largest_move_of_a_slab_atom_but_H_ang": 0.63, "bader_charge_e": 0.13, "atoms'_Hirshfeld_moments_muB": [0.0], "moment_of_the_cell_muB": 0.0, "highest_filled_and_lowest_empty_level_on_the_mesh_from_the_vacuum_eV": [-4.64, -2.87]}}, "free_atom's_unpaired_electrons": {"r²SCAN+rVV10": 4.0, "PBEsol": 4.0, "rev-vdW-DF2": 4.0, "HSE06+D3(BJ)": 4.0}, "bulk_metal_cohesive_energy_eV": {"r²SCAN+rVV10": 6.67, "PBEsol": 7.77, "rev-vdW-DF2": 7.16}, "clean_slab_in_r²SCAN+rVV10": {"band_edges_from_the_vacuum_on_a_2x2_mesh_through_Gamma_eV": [-6.84, -2.35]}, "other_runs": "Those of the lone adatom, the clean slab and the other references are in this pair's record of two atoms, and each smaller cluster's in its own.", "notes_on_the_results": {"doubts": ["With 1 Ru a reacted structure lies lower in r²SCAN+rVV10, so the intact ones that the energies use are only metastable.", "The program questioned the state or energy of the lone adatom in HSE06+D3(BJ) (dispersion_reference_change), the flat cluster of 4 in HSE06+D3(BJ) (dispersion_reference_change) and the heaped cluster of 4 in HSE06+D3(BJ) (dispersion_reference_change)."]}, "run_times": ["relaxations with a learned potential, and not DFT, 5 runs (113 atoms): 1 to 23 s each on one shared H100.", "search for a cluster's structures on the learned potential PET-MAD-S v1.6.0 (113 atoms): 1,320 s on 8 vCPUs (AMD EPYC).", "search for a cluster's structures on the learned potential PET-OMat-S v1.0.0 (113 atoms): 505 s on 8 vCPUs (AMD EPYC).", "r²SCAN+rVV10 points of a first look at a cluster, in the DFT code, 9 runs (113 atoms): 431 to 1,257 s each on 8 vCPUs (AMD EPYC).", "r²SCAN+rVV10 points of a first look at a cluster (first steps chosen on PET-MAD-S v1.6.0, corrected to them), in the DFT code, 8 runs (113 atoms): 480 to 713 s each on 8 vCPUs (AMD EPYC).", "r²SCAN+rVV10 points of a first look at a cluster (first steps chosen on PET-OMat-S v1.0.0, corrected to them), in the DFT code, 6 runs (113 atoms): 478 to 812 s each on 8 vCPUs (AMD EPYC).", "r²SCAN+rVV10 points that relax a cluster (first steps chosen on PET-OMat-S v1.0.0, corrected to them), in the DFT code, 2 runs (113 atoms): 431 to 897 s each on 8 vCPUs (AMD EPYC).", "r²SCAN+rVV10 points that relax a cluster, in the DFT code, 2 runs (113 atoms): 245 to 339 s each on 8 vCPUs (AMD EPYC).", "r²SCAN+rVV10 points that relax a cluster (first steps chosen on PET-MAD-S v1.6.0, corrected to them), in the DFT code, 4 runs (113 atoms): 191 to 490 s each on 8 vCPUs (AMD EPYC).", "r²SCAN+rVV10 points that relax a cluster, with the search for lower states (first steps chosen on PET-OMat-S v1.0.0, corrected to them), in the DFT code, 2 runs (113 atoms): 1,648 to 2,933 s each on 16 vCPUs (AMD EPYC).", "r²SCAN+rVV10 points that relax a cluster, with the search for lower states, in the DFT code, 2 runs (113 atoms): 1,897 to 3,622 s each on 16 vCPUs (AMD EPYC).", "PBEsol points that relax a cluster, with the search for lower states (first steps chosen on PET-OMat-S v1.0.0, corrected to them), in the DFT code (113 atoms): 1,140 s on 16 vCPUs (AMD EPYC).", "rev-vdW-DF2 points that relax a cluster, with the search for lower states (first steps chosen on PET-OMat-S v1.0.0, corrected to them), in the DFT code (113 atoms): 1,295 s on 16 vCPUs (AMD EPYC).", "r²SCAN+rVV10 single points of a cluster lifted off its slab, with the search for lower states, in the DFT code, 2 runs (5 atoms): 350 to 567 s each on 8 vCPUs (AMD EPYC).", "PBEsol points that relax a cluster, with the search for lower states, in the DFT code (113 atoms): 707 s on 16 vCPUs (AMD EPYC).", "rev-vdW-DF2 points that relax a cluster, with the search for lower states, in the DFT code (113 atoms): 584 s on 16 vCPUs (AMD EPYC)."]}